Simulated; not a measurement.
{"property": "binding of a point defect to a dislocation", "host": "Ta", "host_structure": "bcc", "dislocation": "1/2⟨111⟩ screw dislocation", "burgers_vector": "1/2⟨111⟩, 2.84 Å long", "line": "⟨111⟩", "defect": "Y in place of Ta", "series": ["Substitutes for Ta, and its vacancy, at the 1/2⟨111⟩ screw dislocation in Ta, by defect", "Y in place of Ta at the dislocations of Ta, by dislocation", "Substitutional Y at the 1/2⟨111⟩ screw dislocation in bcc elements, by host"], "definition": "The defect's energy in the perfect crystal less that at its best place found at the core, each over the same cell without it, so that a positive value means attraction. The defect is defined by the atoms added and removed, and may take any shape.", "cell": "A periodic cell of 405 atoms, 8.5 Å long along the line, has two straight dislocations of opposite sign. Each lies 20 Å from the nearest other, and the cell was strained to cancel its mean normal stresses across the line, which leaves shear stresses of up to 0.2 GPa. One dislocation takes the defect.", "method": "Plane-wave PAW DFT in our DFT code, at 0 K, with no vibrations or spin–orbit coupling. Every run has a cutoff of 330 eV (the middle of its fade, and below the program's default for many elements), with our DFT code's larger frozen core for Ta, and Gaussian smearing of 0.25 eV. PBEsol relaxed the structures, at its own lattice. The values in r²SCAN and RPBE are single points on those, scaled to each one's own volume. Each supercell's energy follows our DFT code's search for lower electronic states, magnetic ones included. The reference is a perfect supercell of 216 atoms with the same length along the line. Forces are under 0.02 eV/Å, with the atoms over 11 Å across the line from the defect held, on a 1×1×2 k-mesh that is shifted by a quarter step. Half-shifted meshes of 2×2×7 and 3×3×7 in the two cells, run from the same moments with no new search, change PBEsol's binding by -0.02 eV, which is added to each method's value. They also decide between places within 0.08 eV.", "search": "At the core the learned potential PET-MAD made 29 relaxations, from unlike sites and from random leaps. DFT relaxed 4 structures: the lowest of those and some sites picked for their strain or bonding. The perfect crystal was searched likewise, with 1 in DFT.", "known_errors": "This kind of calculation narrowly missed its check against measurements. r²SCAN gave 9 of 13 bindings within a factor of 1.5 (median error 18%), while H in Al, N in Fe, O in Ta and Ag in Al were 36 to 70% too weak. Differences between like cases had 13 of 16 signs right, but a median error of 53%, where 50% was allowed. That covers only the hosts Al, Fe, Ni, Cu, Ag, Ta and W. In a test with embedded-atom potentials, this cell bound a vacancy 1% more strongly in W and 7% more strongly in Fe than a cell over twice as wide. In 5 DFT repeats, a line at least half as long again changed the binding by 0.015 eV (3%) on average. In 11 random cases, a search twice as wide and from another seed changed none by over 0.03 eV (3%). On nine bindings in Al, Cu, Mo and W, eight of them in smaller cells, r²SCAN in VASP differed by 0.012 eV (2%) on average, and by at most 0.035 eV (9%). On 27 in Al, Nb and Ta it differed by 0.029 eV (4%) on average, and most for Fe, whose moments differed too: by 0.12 eV (14%) in Ta, and by 0.23 eV in Nb, where our DFT code found no binding. In 58 tests of r²SCAN, PBEsol and RPBE on small cells, these settings gave forces within 0.5% of those at 600 eV with the default cores.", "binding_energy_eV": {"PBEsol": 0.42, "r²SCAN": 0.39, "RPBE": 0.36}, "agreement": "All find attraction. They span 0.06 eV, or 15% of their mean size.", "by_place": {"about": "PBEsol's binding at each unlike place that it relaxed, on the relaxations' mesh, plus the finer meshes' change of the best place's binding. So the other rows can be 0.1 eV off.", "columns": ["x from the core's middle (Å)", "y", "the clean site's volume (% over the crystal's)", "nearest atoms", "binding (eV)"], "rows": [[-0.2, 1.4, 2.5, "12 Ta at 2.88–3.40 Å", 0.42], [2.5, 1.4, 0.6, "12 Ta at 2.88–3.40 Å", 0.39], [-1.6, -5.6, -0.3, "14 Ta at 2.89–3.46 Å", -0.01], [-9.6, -10.2, 0.1, "14 Ta at 2.92–3.33 Å", -0.01, "between the dislocations"]]}, "structures_in_PBEsol": {"about": "Of the main states. Atoms are given in Å from the guest, with z along the line, and at the core y normal to {110}. The crystal's nearest neighbours are 2.84 Å apart. A Löwdin charge depends on its basis, and suits only a comparison of the two places.", "clean_core": {"atoms_unlike_the_crystal's_by_common_neighbour_analysis_in_2.84_ang_of_line": {"other": 3}}, "at_the_core": {"ang_from_the_core's_middle": 1.4, "clean_site's_Voronoi_volume_percent_over_the_crystal's": 2.5, "nearest_atoms": "12 Ta at 2.88–3.40 Å", "ang_off_its_site": 0.01, "host_atoms_that_moved_over_0.3_bonds": 0, "Lowdin_charge_e": -0.35, "moment_added_to_the_cell_muB": 0.0, "atoms": ["Y 0.00 0.00 0.00", "Ta 2.85 0.04 0.42", "Ta -2.84 0.04 -0.43", "Ta 1.38 -2.41 0.87", "Ta -1.38 -2.40 -0.91", "Ta -0.06 0.04 2.93", "Ta 0.05 0.03 -2.93", "Ta 1.41 2.38 -1.17", "Ta -1.41 2.38 1.17", "Ta 1.37 2.36 1.72", "Ta -1.37 2.36 -1.72", "Ta -1.36 -2.38 1.96", "Ta 1.36 -2.38 -2.01", "Ta -2.78 0.02 2.41", "Ta 2.78 0.02 -2.43", "Ta 2.72 0.05 3.25", "Ta -2.72 0.04 -3.26"]}, "in_the_perfect_crystal": {"nearest_atoms": "14 Ta at 2.92–3.31 Å", "ang_off_its_site": 0.0, "host_atoms_that_moved_over_0.3_bonds": 0, "Lowdin_charge_e": -0.34, "moment_added_to_the_cell_muB": 0.0, "atoms": ["Y 0.00 0.00 0.00", "Ta 0.00 0.00 -2.92", "Ta 0.00 0.00 2.92", "Ta 1.39 -2.41 -0.98", "Ta -2.79 0.00 -0.98", "Ta 2.79 0.00 0.98", "Ta -1.39 2.41 0.98", "Ta -1.40 -2.41 0.98", "Ta 1.40 2.41 -0.98", "Ta -1.35 -2.34 -1.90", "Ta -1.35 2.34 -1.90", "Ta 1.35 -2.34 1.90", "Ta 1.35 2.34 1.90", "Ta 2.71 0.00 -1.90", "Ta -2.71 0.00 1.90"]}}, "run_times": ["PBEsol relaxation of the host alone in the dipole's cell, with a search for lower electronic states, in our DFT code (405 atoms): 93 s on one H100.", "a search of a defect's sites and shapes, with the learned potential PET-MAD, 2 runs (216 to 405 atoms): 56 to 65 s each on 16 vCPUs (AMD EPYC, Intel Xeon).", "PBEsol relaxation of the defect in the dipole's cell, with a search for lower electronic states, in our DFT code, 4 runs (405 atoms): 84 to 97 s each on one H100.", "PBEsol relaxation of the host after the guest has left, in the dipole's cell, with a search for lower electronic states, in our DFT code (405 atoms): 81 s on one H100.", "PBEsol single point of the host alone in the dipole's cell, on a finer mesh, in our DFT code (405 atoms): 29 s on one H200.", "PBEsol single point of the defect in the dipole's cell, on a finer mesh, in our DFT code, 2 runs (405 atoms): 30 to 31 s each on one H100.", "r²SCAN single point of the defect in the dipole's cell, with a search for lower electronic states, in our DFT code (405 atoms): 139 s on one H100.", "r²SCAN single point of the host alone in the dipole's cell, with a search for lower electronic states, in our DFT code (405 atoms): 117 s on one H200.", "RPBE single point of the defect in the dipole's cell, with a search for lower electronic states, in our DFT code (405 atoms): 76 s on one H100.", "RPBE single point of the host alone in the dipole's cell, with a search for lower electronic states, in our DFT code (405 atoms): 63 s on one H200.", "PBEsol relaxation of the host alone in the perfect supercell, with a search for lower electronic states, in our DFT code (216 atoms): 680 s on 16 vCPUs (AMD EPYC).", "PBEsol relaxation of the defect in the perfect supercell, with a search for lower electronic states, in our DFT code (216 atoms): 28 s on one H100.", "PBEsol single point of the host alone in the perfect supercell, on a finer mesh, in our DFT code (216 atoms): 20 s on one H200.", "PBEsol single point of the defect in the perfect supercell, on a finer mesh, in our DFT code (216 atoms): 21 s on one H100.", "r²SCAN single point of the defect in the perfect supercell, with a search for lower electronic states, in our DFT code (216 atoms): 40 s on one H100.", "r²SCAN single point of the host alone in the perfect supercell, with a search for lower electronic states, in our DFT code (216 atoms): 1,587 s on 16 vCPUs (AMD EPYC).", "RPBE single point of the defect in the perfect supercell, with a search for lower electronic states, in our DFT code (216 atoms): 25 s on one H100.", "RPBE single point of the host alone in the perfect supercell, with a search for lower electronic states, in our DFT code (216 atoms): 688 s on 16 vCPUs (AMD EPYC)."]}